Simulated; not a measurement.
{"series": "Adsorption of the compounds MH4 on bare monoclinic ZrO₂(-111)", "what_changes": "the central atom M", "about": "These values are gathered from the members' own records, and the series may have further members that aren't given here. A pair of members is compared in the methods that have both. The methods disagree on it if two put it in opposite orders, each by more than any stated margin, and it's otherwise too close to tell if one is within that margin. Signs are counted likewise. A percentage is null where the mean size is within the margin. Agreement between methods doesn't show that they're right.", "quantities": [{"quantity": "adsorption energy, in eV", "methods_and_checks": ["Plane-wave PAW DFT, with one adsorbate in a periodic slab's cell. A learned potential proposed the poses, r²SCAN+rVV10 relaxed the best, and the other functionals took its lowest structure, which they relaxed again on metals and left as it was elsewhere, so another form may be lower in them. Each value is for the lowest structure found in which the adsorbate stays whole, counted from the clean slab and the free adsorbate, and is negative for binding. A member that reacted in every start, or in effect in its lowest structure, is missing. Reactions weren't searched for and no barrier was calculated, so a member with no remark on a lower product may be only metastable too. Members can also differ in their cell, as each one's coverage shows, and unlike surfaces in their slab's thickness and in how fully they're ended."], "members": [{"member": "CH4", "note": "0.8 per nm²; H partly bonded to the surface's Zr at 2.64 Å", "r²SCAN+rVV10": -0.29, "rev-vdW-DF2": -0.22, "RPBE-D3": -0.22, "HSE06-D3": -0.31, "ωB97M-V": -0.3}, {"member": "SiH4", "note": "0.8 per nm²; Si bonded to the surface's O at 1.73 Å; the search also met a lower product of a reaction, at -0.81 eV in r²SCAN+rVV10; its class is unchecked against measurements", "r²SCAN+rVV10": -0.7, "rev-vdW-DF2": -0.44, "RPBE-D3": -0.3, "HSE06-D3": -0.88, "ωB97M-V": -0.71}, {"member": "GeH4", "note": "0.8 per nm²; H partly bonded to the surface's Zr at 2.49 Å; its class is unchecked against measurements", "r²SCAN+rVV10": -0.45, "rev-vdW-DF2": -0.37, "RPBE-D3": -0.39, "HSE06-D3": -0.54, "ωB97M-V": -0.49}], "agreement": {"margin": 0.05, "all methods": {"on_each_member's_sign": {"agree": 3, "disagree": 0}, "on_each_pair's_order": {"agree": 2, "disagree": 1}}, "rev-vdW-DF2 against r²SCAN+rVV10": {"on_each_member's_sign": {"agree": 3, "disagree": 0}, "on_each_pair's_order": {"agree": 3, "disagree": 0}, "mean_difference": 0.137, "mean_absolute_difference_as_percent_of_the_mean_size": 28.5, "mean_absolute_difference_in_changes_between_members_as_percent_of_their_mean_size": 46.3}, "RPBE-D3 against r²SCAN+rVV10": {"on_each_member's_sign": {"agree": 3, "disagree": 0}, "on_each_pair's_order": {"agree": 2, "disagree": 1}, "mean_difference": 0.177, "mean_absolute_difference_as_percent_of_the_mean_size": 36.8, "mean_absolute_difference_in_changes_between_members_as_percent_of_their_mean_size": 82.9}, "HSE06-D3 against r²SCAN+rVV10": {"on_each_member's_sign": {"agree": 3, "disagree": 0}, "on_each_pair's_order": {"agree": 3, "disagree": 0}, "mean_difference": -0.0967, "mean_absolute_difference_as_percent_of_the_mean_size": 20.1, "mean_absolute_difference_in_changes_between_members_as_percent_of_their_mean_size": 39.0}, "ωB97M-V against r²SCAN+rVV10": {"on_each_member's_sign": {"agree": 3, "disagree": 0}, "on_each_pair's_order": {"agree": 3, "disagree": 0}, "mean_difference": -0.02, "mean_absolute_difference_as_percent_of_the_mean_size": 4.2, "mean_absolute_difference_in_changes_between_members_as_percent_of_their_mean_size": 7.3}}}]}